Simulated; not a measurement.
{"material": "Pm-3m YMg(111) on P6₃/mmc GaS(0001)", "family": "metals on semiconductors and insulators", "design": {"substrate": "GaS", "film": "YMg", "fit": 1}, "method": "One abrupt interface between two stoichiometric slabs in vacuum, at 0 K, with the film strained to the substrate. Indices are on the axes of each space group's standard setting. Each crystal was relaxed beforehand in r²SCAN+rVV10 in VASP. The learned potential PET-MAD ranked its faces and endings, and with D3 chose the arrangement, and but for magnetic metals and some other magnets set the film's thinning and inner displacements and each slab's far face, which DFT holds as they are. r²SCAN+rVV10 in our DFT code (PAW, 480 eV, dipole correction) relaxed up to 6 Å on each side of the interface, and the same atoms of each slab alone, for up to three pairs of endings. The values are those of the pair with the highest work of separation less the cost of its two cuts, which is the potential's less what the bare slabs gain in DFT. Band edges are those of the unstrained bulk crystals in HSE06, plus any spin–orbit shift from r²SCAN in VASP, lined up by the atoms' potentials in each slab's middle, and followed to the interface along any field there.", "check_against_measurements": {"summary": "The barriers were compared with published measurements on 249 pairs, whatever face was measured and with a pair's two barriers related by its measured gap, and were 0.45 eV off for electrons and 0.53 for holes (root mean square), with the largest misses on wide gaps. Their differences between two substrates under one metal beat predicting none, though for electrons only narrowly without the gaps of over 5 eV, but those between two metals on one substrate didn't: they were 0.44 eV off against 0.38, though 70% of those measured at 0.2 eV or more had the right sign. The works were compared with those of 62 pairs, mostly from liquid drops on ceramics or glass and then raised by 28% (the median by which the solid metals' calculated surface energies exceed their liquids' measured surface tensions), and were 0.76 J/m² too high on average, most of all on nitrides, SiC and diamond, and their differences were worse than predicting none (1.04 against 0.54 J/m²). The dipole is unchecked. Where two metals' barriers were calculated to differ by 0.65 eV or more, the measured difference was typically a third of that, so a ranking of metals is the calculation's, and may not hold in real contacts. The 25 electron barriers that were calculated at 0.6 eV or less, with 1.5 eV or more for holes, were 0.5 eV too low on average. About a fifth of the library was added after this comparison: most of its magnets, ordered alloys and semimetals, every crystal of over 24 atoms, and those with Pr, Nd or a noble gas. Eleven electron barriers with those metals, seven of them Cr's, were then 0.77 eV off, or 0.43 without Cr on BN, which was 2.2 eV too low. Three more were stopped unfinished.", "properties": {"electron barrier": {"bar": "missed, with an error in a change of substrate of 0.63 eV, against a bar of 0.40 and 1.31 for predicting no change", "least_change_taken_as_resolved": "0.65 eV"}, "hole barrier": {"bar": "missed, with an error in a change of substrate of 0.80 eV, against a bar of 0.40 and 1.71 for predicting no change", "least_change_taken_as_resolved": "0.8 eV"}}, "failed": {"a barrier's change between two metals on one substrate": "an error of 0.44 eV, against a bar of 0.40 and 0.38 for predicting no change", "work of separation": "an error in a change of 1.04 J/m², against a bar of 0.45 and 0.54 for predicting no change"}}, "known_limit": "Against measurements of liquid metals on crystals with a gap, this method's works of separation did worse than predicting no change. They are those of ideal, clean faces, and can be many times the measured ones, above all on diamond, SiC and nitrides.", "warnings": ["Nothing tests how far the two crystals would react in time, or whether this interface could be grown. Other faces, endings or oxygen contents can give very different values."], "caution": "Some of these results are doubtful; see the notes after them.", "substrate": {"formula": "GaS", "space_group": "P6_3/mmc", "lattice_lengths_A": [3.578, 3.578, 15.471], "face": "(0001)", "cells_in_the_ending": 1, "outer_planes_before_relaxing": "S, Ga at 1.1 Å", "on_the_relaxed_bare_face": "each element's outermost atom lies at a depth of 0.0 Å for S and 1.1 Å for Ga", "hse06_gap_eV": 2.28, "r2scan_rvv10_gap_without_spin_orbit_coupling_eV": 1.82, "spin_orbit_coupling_included": true, "bare_ionisation_energy_eV": 6.06, "bare_electron_affinity_eV": 3.79}, "film": {"formula": "YMg", "space_group": "Pm-3m", "lattice_lengths_A": [3.802, 3.802, 3.802], "face": "(111)", "cells_in_the_ending": 1, "outer_planes_before_relaxing": "Y, Mg at 1.1 Å, Y at 2.2 Å", "on_the_relaxed_bare_face": "each element's outermost atom lies at a depth of 0.0 Å for Y and 1.0 Å for Mg", "note": "The lattice lengths are the unstrained crystal's, and the bare levels the strained film's.", "bare_work_function_eV": 2.78}, "fit": "4 cells of YMg(111) on 9 of GaS(0001), with [1-10] along [11-20], in 99.8 Å² and 156 atoms; the film is strained by −0.2% and −0.2% in the plane and +0.2% along its normal", "values": {"electron_barrier_eV": 1.18, "hole_barrier_eV": 1.09, "work_of_separation_J_per_m2": 1.92, "shortest_distance_across_A": 2.4, "interface_dipole_eV": -2.19}, "standard_errors": {}, "definitions": {"electron_barrier_eV": "The substrate's conduction edge less the Fermi level.", "hole_barrier_eV": "The Fermi level less the substrate's valence edge.", "work_of_separation_J_per_m2": "The energy to part the interface into two relaxed slabs, with the film still strained.", "shortest_distance_across_A": "The shortest distance between an atom of the substrate and one of the film.", "interface_dipole_eV": "How far joining raises the film's levels against the substrate's, from where a common vacuum level puts them."}, "search": ["the learned potential PET-MAD, with D3's dispersion, relaxed 32 placings of 2 pairs of endings, and has a work of separation of 1.00 J/m² for this one", "GaS ends, before relaxing and in one cell of its face, in S, Ga at 1.1 Å", "YMg ends, before relaxing and in one cell of its face, in Y, Mg at 1.1 Å, Y at 2.2 Å"], "other_endings": ["in the same DFT with YMg ending in Mg, Y at 1.1 Å, Mg at 2.2 Å, which ranks 0.98 J/m² behind: electron barrier 0.51 eV, hole barrier 1.77 eV, dipole −0.78 eV and work of separation 0.94 J/m², with a bare work function of 3.51 eV for YMg and Mg–S nearest across (its joined cell's furthest atom, of S, moved 1.37 Å; less sure, for a rearranged joined cell and the start of a reaction or of mixing)"], "bonding": "shortest distance across 2.40 Å (Mg–S, the film's atom first); contacts within 1.17 times their covalent radii and 0.7 Å of both atoms' shortest: Mg–S 3.0 per nm² at 2.40–2.60 Å, Y–S 13.0 per nm² at 2.56–2.84 Å, Mg–Ga 1.0 per nm² at 2.83 Å, Y–Ga 8.0 per nm² at 2.98–3.34 Å", "structure": {"cell_A": [[10.735, 0.0, 0.0], [-5.368, 9.297, 0.0], [0.0, 0.0, 48.0]], "symbols": "S Ga Ga S S Ga Ga S S Ga Ga S S Ga Ga S S Ga Ga S S Ga Ga S S Ga Ga S S Ga Ga S S Ga Ga S S Ga Ga S S Ga Ga S S Ga Ga S S Ga Ga S S Ga Ga S S Ga Ga S S Ga Ga S S Ga Ga S S Ga Ga S S Ga Ga S S Ga Ga S S Ga Ga S S Ga Ga S S Ga Ga S S Ga Ga S S Ga Ga S S Ga Ga S S Ga Ga S Mg Y Mg Y Mg Y Mg Y Mg Y Mg Y Mg Y Mg Y Mg Y Mg Y Mg Y Mg Y Mg Y Mg Y Mg Y Mg Y Mg Y Mg Y Mg Y Mg Y Mg Y Mg Y Mg Y Mg Y", "substrate_atoms": 108, "positions_from_the_learned_potential_A": [[0.0, 2.07, 6.86], [1.79, 1.04, 7.94], [1.79, 1.03, 10.39], [0.0, 2.07, 11.46], [1.79, 1.03, 14.62], [0.0, 2.07, 15.69], [0.0, 2.07, 18.13], [1.79, 1.03, 19.2], [0.0, 2.07, 22.35], [1.78, 1.04, 23.41], [1.81, 1.01, 25.9], [0.07, 2.08, 27.09], [-1.79, 5.17, 6.86], [-0.0, 4.13, 7.94], [0.0, 4.13, 10.39], [-1.79, 5.16, 11.46], [0.0, 4.13, 14.62], [-1.79, 5.16, 15.69], [-1.79, 5.16, 18.13], [0.0, 4.13, 19.2], [-1.79, 5.16, 22.35], [-0.0, 4.13, 23.41], [0.02, 4.13, 25.9], [-1.79, 5.18, 27.11], [-3.58, 8.27, 6.86], [-1.79, 7.23, 7.94], [-1.79, 7.23, 10.39], [-3.58, 8.26, 11.46], [-1.79, 7.23, 14.62], [-3.58, 8.26, 15.69], [-3.58, 8.26, 18.13], [-1.79, 7.23, 19.2], [-3.58, 8.26, 22.35], [-1.79, 7.23, 23.35], [-1.81, 7.19, 25.8], [-3.55, 8.22, 27.08], [3.58, 2.07, 6.86], [5.37, 1.04, 7.94], [5.37, 1.03, 10.39], [3.58, 2.07, 11.46], [5.37, 1.03, 14.62], [3.58, 2.07, 15.69], [3.58, 2.07, 18.13], [5.37, 1.03, 19.2], [3.58, 2.07, 22.35], [5.36, 1.03, 23.4], [5.35, 1.05, 25.9], [3.57, 2.06, 27.08], [1.79, 5.17, 6.86], [3.58, 4.13, 7.94], [3.58, 4.13, 10.39], [1.79, 5.16, 11.46], [3.58, 4.13, 14.62], [1.79, 5.16, 15.69], [1.79, 5.16, 18.13], [3.58, 4.13, 19.2], [1.79, 5.16, 22.35], [3.58, 4.13, 23.41], [3.61, 4.12, 25.89], [1.82, 5.11, 27.07], [0.0, 8.27, 6.86], [1.79, 7.23, 7.94], [1.79, 7.23, 10.39], [0.0, 8.26, 11.46], [1.79, 7.23, 14.62], [0.0, 8.26, 15.69], [0.0, 8.26, 18.13], [1.79, 7.23, 19.2], [0.0, 8.26, 22.35], [1.79, 7.22, 23.42], [1.81, 7.17, 25.92], [-0.01, 8.24, 26.98], [7.16, 2.07, 6.86], [8.95, 1.04, 7.94], [8.95, 1.03, 10.39], [7.16, 2.07, 11.46], [8.95, 1.03, 14.62], [7.16, 2.07, 15.69], [7.16, 2.07, 18.13], [8.95, 1.03, 19.2], [7.16, 2.07, 22.35], [8.96, 1.04, 23.42], [9.02, 1.05, 25.92], [7.17, 2.08, 27.0], [5.37, 5.17, 6.86], [7.16, 4.13, 7.94], [7.16, 4.13, 10.39], [5.37, 5.16, 11.46], [7.16, 4.13, 14.62], [5.37, 5.16, 15.69], [5.37, 5.16, 18.13], [7.16, 4.13, 19.2], [5.37, 5.16, 22.35], [7.16, 4.14, 23.35], [7.18, 4.17, 25.82], [5.42, 5.16, 27.09], [3.58, 8.27, 6.86], [5.37, 7.23, 7.94], [5.37, 7.23, 10.39], [3.58, 8.26, 11.46], [5.37, 7.23, 14.62], [3.58, 8.26, 15.69], [3.58, 8.26, 18.13], [5.37, 7.23, 19.2], [3.58, 8.26, 22.35], [5.37, 7.23, 23.36], [5.42, 7.2, 25.81], [3.62, 8.25, 27.0], [-0.8, 1.53, 41.14], [1.88, 9.28, 40.1], [7.25, 3.08, 39.34], [-0.81, 1.53, 38.09], [1.88, 9.28, 36.92], [7.25, 3.08, 35.91], [-0.8, 1.54, 34.81], [1.88, 9.28, 33.64], [7.24, 3.1, 32.51], [-0.86, 1.53, 31.47], [1.88, 9.29, 30.27], [7.23, 3.86, 29.19], [4.56, 1.53, 41.14], [-3.49, 9.28, 40.1], [1.88, 3.08, 39.34], [4.56, 1.53, 38.09], [-3.49, 9.28, 36.92], [1.88, 3.08, 35.91], [4.56, 1.54, 34.81], [1.88, 0.01, 33.78], [1.88, 3.08, 32.5], [4.61, 1.51, 31.46], [1.86, 0.06, 30.71], [1.87, 3.07, 29.24], [-3.49, 6.18, 41.14], [4.56, 4.63, 40.1], [4.56, 7.73, 39.34], [-3.49, 6.18, 38.09], [4.57, 4.63, 36.92], [4.56, 7.73, 35.91], [-3.49, 6.18, 34.81], [4.54, 4.62, 33.76], [4.57, 7.74, 32.49], [-3.5, 6.18, 31.67], [4.49, 4.61, 30.68], [5.26, 7.34, 29.17], [1.88, 6.18, 41.14], [-0.8, 4.63, 40.1], [-0.8, 7.73, 39.34], [1.88, 6.18, 38.09], [-0.8, 4.63, 36.92], [-0.8, 7.73, 35.91], [1.88, 6.18, 34.81], [-0.78, 4.62, 33.77], [-0.83, 7.73, 32.5], [1.87, 6.23, 31.48], [-0.76, 4.62, 30.68], [-1.53, 7.36, 29.19]], "relaxed_positions_A": [[0.0, 2.07, 6.86], [1.79, 1.04, 7.94], [1.79, 1.03, 10.39], [0.0, 2.07, 11.46], [1.79, 1.03, 14.62], [0.0, 2.07, 15.69], [0.0, 2.07, 18.13], [1.79, 1.03, 19.2], [0.0, 2.07, 22.35], [1.78, 1.01, 23.39], [1.64, 0.51, 25.74], [0.1, 1.91, 26.92], [-1.79, 5.17, 6.86], [-0.0, 4.13, 7.94], [0.0, 4.13, 10.39], [-1.79, 5.16, 11.46], [0.0, 4.13, 14.62], [-1.79, 5.16, 15.69], [-1.79, 5.16, 18.13], [0.0, 4.13, 19.2], [-1.79, 5.16, 22.35], [-0.05, 4.14, 23.4], [0.1, 4.05, 25.92], [-0.98, 4.85, 27.95], [-3.58, 8.27, 6.86], [-1.79, 7.23, 7.94], [-1.79, 7.23, 10.39], [-3.58, 8.26, 11.46], [-1.79, 7.23, 14.62], [-3.58, 8.26, 15.69], [-3.58, 8.26, 18.13], [-1.79, 7.23, 19.2], [-3.58, 8.26, 22.35], [-1.85, 7.23, 23.71], [-5.09, 7.47, 25.88], [-2.86, 8.09, 29.07], [3.58, 2.07, 6.86], [5.37, 1.04, 7.94], [5.37, 1.03, 10.39], [3.58, 2.07, 11.46], [5.37, 1.03, 14.62], [3.58, 2.07, 15.69], [3.58, 2.07, 18.13], [5.37, 1.03, 19.2], [3.58, 2.07, 22.35], [5.37, 1.0, 23.4], [5.33, 0.82, 25.86], [3.42, 1.84, 26.72], [1.79, 5.17, 6.86], [3.58, 4.13, 7.94], [3.58, 4.13, 10.39], [1.79, 5.16, 11.46], [3.58, 4.13, 14.62], [1.79, 5.16, 15.69], [1.79, 5.16, 18.13], [3.58, 4.13, 19.2], [1.79, 5.16, 22.35], [3.59, 4.12, 23.41], [4.07, 4.07, 25.8], [2.07, 5.08, 26.74], [0.0, 8.27, 6.86], [1.79, 7.23, 7.94], [1.79, 7.23, 10.39], [0.0, 8.26, 11.46], [1.79, 7.23, 14.62], [0.0, 8.26, 15.69], [0.0, 8.26, 18.13], [1.79, 7.23, 19.2], [0.0, 8.26, 22.35], [1.77, 7.25, 23.37], [1.75, 7.23, 25.81], [0.11, 8.18, 27.09], [7.16, 2.07, 6.86], [8.95, 1.04, 7.94], [8.95, 1.03, 10.39], [7.16, 2.07, 11.46], [8.95, 1.03, 14.62], [7.16, 2.07, 15.69], [7.16, 2.07, 18.13], [8.95, 1.03, 19.2], [7.16, 2.07, 22.35], [8.95, 1.04, 23.34], [9.0, 1.1, 25.74], [7.18, 2.05, 26.76], [5.37, 5.17, 6.86], [7.16, 4.13, 7.94], [7.16, 4.13, 10.39], [5.37, 5.16, 11.46], [7.16, 4.13, 14.62], [5.37, 5.16, 15.69], [5.37, 5.16, 18.13], [7.16, 4.13, 19.2], [5.37, 5.16, 22.35], [7.15, 4.15, 23.42], [6.81, 4.27, 25.86], [5.13, 2.76, 29.22], [3.58, 8.27, 6.86], [5.37, 7.23, 7.94], [5.37, 7.23, 10.39], [3.58, 8.26, 11.46], [5.37, 7.23, 14.62], [3.58, 8.26, 15.69], [3.58, 8.26, 18.13], [5.37, 7.23, 19.2], [3.58, 8.26, 22.35], [5.4, 7.25, 23.43], [5.59, 5.5, 27.66], [3.6, 8.32, 26.79], [-0.33, 2.01, 41.06], [2.35, 9.76, 40.02], [7.72, 3.56, 39.26], [-0.33, 2.01, 38.02], [2.35, 9.76, 36.84], [7.72, 3.56, 35.84], [-0.33, 2.01, 34.74], [2.34, 9.74, 33.63], [7.73, 3.62, 32.47], [-0.44, 2.0, 31.42], [2.32, 9.69, 30.4], [7.66, 3.49, 29.0], [5.03, 2.01, 41.06], [-3.02, 9.76, 40.02], [2.35, 3.56, 39.26], [5.03, 2.01, 38.02], [-3.01, 9.76, 36.84], [2.35, 3.56, 35.84], [5.03, 2.01, 34.74], [2.37, 0.44, 33.7], [2.32, 3.54, 32.38], [5.09, 2.06, 31.68], [2.33, 0.62, 30.62], [2.65, 3.52, 28.88], [-3.02, 6.66, 41.06], [5.03, 5.11, 40.02], [5.03, 8.21, 39.26], [-3.02, 6.66, 38.02], [5.04, 5.11, 36.84], [5.03, 8.21, 35.84], [-3.02, 6.66, 34.74], [5.03, 5.13, 33.64], [5.09, 8.26, 32.45], [-3.01, 6.72, 31.38], [5.06, 5.07, 30.4], [5.2, 8.14, 28.99], [2.35, 6.66, 41.06], [-0.33, 5.11, 40.02], [-0.33, 8.21, 39.26], [2.35, 6.66, 38.02], [-0.33, 5.11, 36.84], [-0.33, 8.21, 35.84], [2.35, 6.66, 34.74], [-0.32, 5.15, 33.56], [-0.3, 8.19, 32.39], [2.47, 6.63, 31.5], [-0.23, 5.2, 30.36], [-2.33, 6.85, 26.81]], "largest_force_eV_per_A": 0.062}, "notes_on_the_results": {"warnings": ["The joined cell has rearranged, moving an atom of S in GaS by 3.3 Å and an atom of Y in YMg by 3.4 Å, and another search could end elsewhere.", "The crystals have begun to react or mix, and the values include that. These atoms have lost at least half of their shortest bonds to their own crystal, and are bonded to the other: 2 S of GaS (from Ga to Mg), 1 S of GaS (from Ga to Y) and 1 Y of YMg (from Mg to S)."]}, "run_times": ["structure search with the learned potential PET-MAD and D3 (156 atoms): 246 s on 16 vCPUs (AMD EPYC).", "r²SCAN+rVV10 potentials and edges of a bulk crystal in our DFT code (8 atoms): 5 s on 16 vCPUs (AMD EPYC).", "HSE06 band edges of a bulk crystal in our DFT code (8 atoms): 5 s on 16 vCPUs (AMD EPYC).", "r²SCAN+rVV10 relaxation of a slab in our DFT code, 7 runs (48 to 156 atoms): 26 to 2,155 s each on 16 vCPUs (AMD EPYC, Intel Xeon).", "r²SCAN+rVV10 single point of a slab in our DFT code, 2 runs (156 atoms): 132 to 258 s each on 60 vCPUs (AMD EPYC).", "r²SCAN+rVV10 single point of a slab in our DFT code, 3 runs (48 to 108 atoms): 19 to 61 s each on 16 vCPUs (AMD EPYC)."]}